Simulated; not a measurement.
{"material": "P2₁/c Sr₂B₂O₅(001) on Pnma YCrO₃(100)", "family": "junctions of semiconductors and insulators", "design": {"substrate": "YCrO3", "film": "Sr2B2O5", "fit": 1}, "method": "One abrupt interface between two stoichiometric slabs in vacuum, at 0 K, with the film strained to the substrate. Indices are on the axes of each space group's standard setting. Each crystal was relaxed beforehand in r²SCAN+rVV10 in VASP. The learned potential PET-MAD ranked its faces and endings, and with D3 chose the arrangement, and but for magnetic metals and some other magnets set the film's thinning and inner displacements and each slab's far face, which DFT holds as they are. r²SCAN+rVV10 in our DFT code (PAW, 480 eV, dipole correction) relaxed up to 6 Å on each side of the interface, and the same atoms of each slab alone, for up to three pairs of endings. The values are those of the pair with the highest work of separation less the cost of its two cuts, which is the potential's less what the bare slabs gain in DFT. Band edges are those of the unstrained bulk crystals in HSE06, plus any spin–orbit shift from r²SCAN in VASP, lined up by the atoms' potentials in each slab's middle, and followed to the interface along any field there.", "check_against_measurements": {"summary": "The valence offsets were compared with published measurements on 103 pairs, whatever face was measured, and the conduction offsets on 40, many of them derived from measured gaps. They were 0.91 and 0.93 eV off (root mean square). Half of the valence offsets were within 0.38 eV, but 19 missed by over 1 eV, and the worst by 3.9 eV. Sorted afterwards, those with a face that is said to be made neutral by a partly filled plane, or with a warning of a field, did no better than predicting no change, and those with a gap of over 6 eV were about 1.2 eV off. The work and the dipole are unchecked. About a fifth of the library was added after this comparison: most of its magnets, ordered alloys and semimetals, every crystal of over 24 atoms, and those with Pr, Nd or a noble gas.", "properties": {"valence offset": {"bar": "missed, with a mean error in a change of 0.92 eV, against a bar of 0.35 and 1.76 for predicting no change", "least_change_taken_as_resolved": "0.95 eV"}, "conduction offset": {"bar": "missed, with a mean error in a change of 0.70 eV, against a bar of 0.35 and 1.42 for predicting no change", "least_change_taken_as_resolved": "0.95 eV"}}}, "warnings": ["HSE06 can miss a magnet's gap by over 1 eV. It makes those of iron(III)'s and chromium(III)'s oxides too wide, and those of manganese(II)'s compounds too narrow.", "Only those faces of Sr₂B₂O₅ that have small cells were tried, so it may have one of lower energy.", "Nothing tests how far the two crystals would react in time, or whether this interface could be grown. Other faces, endings or oxygen contents can give very different values."], "substrate": {"formula": "YCrO3", "space_group": "Pnma", "lattice_lengths_A": [5.527, 7.524, 5.227], "face": "(100)", "cells_in_the_ending": 1, "outer_planes_before_relaxing": "O₂, YO at 0.8 Å, Cr₂O at 1.2 Å, Y at 1.5 Å", "on_the_relaxed_bare_face": "each element's outermost atom lies at a depth of 0.0 Å for O, 0.7 Å for Y and 0.9 Å for Cr", "space_group_note": "The group is that without the spins. The cell was relaxed in a magnetic order of lower symmetry.", "hse06_gap_eV": 4.43, "r2scan_rvv10_gap_without_spin_orbit_coupling_eV": 2.53, "spin_orbit_coupling_included": false, "bare_ionisation_energy_eV": 6.52, "bare_electron_affinity_eV": 2.09}, "film": {"formula": "Sr2B2O5", "space_group": "P2_1/c", "lattice_lengths_A": [7.723, 5.335, 11.824], "face": "(001)", "cells_in_the_ending": 1, "outer_planes_before_relaxing": "SrO₂, SrO at 0.4 Å, B₂O at 1.0 Å, O₂ at 2.0 Å", "on_the_relaxed_bare_face": "each element's outermost atom lies at a depth of 0.0 Å for O, 0.2 Å for Sr and 0.9 Å for B", "note": "The lattice lengths are the unstrained crystal's, and the bare levels the strained film's.", "hse06_gap_eV": 6.17, "r2scan_rvv10_gap_without_spin_orbit_coupling_eV": 4.93, "spin_orbit_coupling_included": true, "bare_ionisation_energy_eV": 6.04, "bare_electron_affinity_eV": -0.13}, "fit": "1 cell of Sr₂B₂O₅(001) on 1 of YCrO₃(100), with [010] along [001], in 39.3 Å² and 142 atoms; the film is strained by −2.0% and −2.6% in the plane and +2.2% along its normal", "values": {"valence_offset_eV": -0.75, "conduction_offset_eV": 0.98, "work_of_separation_J_per_m2": 1.28, "shortest_distance_across_A": 2.3, "interface_dipole_eV": -1.23, "alignment": "straddling (type I), with the lower conduction edge in YCrO₃ and the higher valence edge in YCrO₃"}, "standard_errors": {}, "definitions": {"valence_offset_eV": "The film's valence edge less the substrate's.", "conduction_offset_eV": "The film's conduction edge less the substrate's.", "work_of_separation_J_per_m2": "The energy to part the interface into two relaxed slabs, with the film still strained.", "shortest_distance_across_A": "The shortest distance between an atom of the substrate and one of the film.", "interface_dipole_eV": "How far joining raises the film's levels against the substrate's, from where a common vacuum level puts them."}, "search": ["the learned potential PET-MAD, with D3's dispersion, relaxed 32 placings, and has a work of separation of 1.43 J/m² for this one", "YCrO₃ ends, before relaxing and in one cell of its face, in O₂, YO at 0.8 Å, Cr₂O at 1.2 Å, Y at 1.5 Å", "Sr₂B₂O₅ ends, before relaxing and in one cell of its face, in SrO₂, SrO at 0.4 Å, B₂O at 1.0 Å, O₂ at 2.0 Å", "the potential has no spin, and was given Ga in place of Cr"], "other_endings": [], "bonding": "shortest distance across 2.30 Å (O–Y, the film's atom first); contacts within 1.17 times their covalent radii and 0.7 Å of both atoms' shortest: O–Y 2.5 per nm² at 2.30 Å, Sr–O 5.1 per nm² at 2.46–2.57 Å", "magnetism": ["bulk YCrO₃ is antiferromagnetic, with 2.8 µB on Cr, which came lowest from 4 collinear starts in VASP's r²SCAN before it was relaxed, by 7 meV for each magnetic atom; longer and non-collinear orders weren't tried, and the real crystal's may differ", "in our DFT code's spheres, which differ from VASP's, its magnetic atoms nearest the interface have 2.2 µB on Cr, against 2.2 µB on Cr at the bare face; inside the slab they have 2.3 µB on Cr", "YCrO₃'s cells are counted as magnetic ones, and its slab's moments needn't cancel", "YCrO₃'s edges leave out spin–orbit coupling", "with spins started as in the bulk, the joined cell has 0.0 µB, and its parts 0.0"], "moments_of_the_structures_atoms_bohr_magnetons": [-0.04, 0.04, -0.0, 0.0, 2.22, -2.22, -0.0, 0.0, -0.01, 0.01, -0.0, 0.0, 0.0, -0.0, -2.31, 2.31, 0.0, -0.0, 0.0, -0.0, -0.01, 0.01, 0.0, -0.0, 2.33, -2.33, 0.0, -0.0, -0.0, 0.0, 0.0, -0.0, -0.0, -0.0, -2.33, 2.33, -0.0, 0.0, 0.0, -0.0, -0.0, 0.0, 0.0, 0.0, 2.33, -2.33, 0.0, -0.0, -0.0, 0.0, 0.0, -0.0, 0.0, -0.0, -2.32, 2.31, -0.0, -0.0, -0.01, 0.01, -0.0, 0.0, -0.0, 0.0, 2.21, -2.21, -0.0, 0.0, -0.03, 0.03, -0.0, 0.0, -0.0, 0.0, 0.0, -0.0, 0.0, -0.0, -0.0, -0.0, -0.0, 0.0, 0.0, 0.0, 0.0, 0.0, 0.0, 0.0, -0.0, -0.0, -0.0, -0.0, 0.0, 0.0, -0.0, -0.0, -0.0, 0.0, -0.0, -0.0, -0.0, -0.0, 0.0, -0.0, 0.0, 0.0, -0.0, 0.0, -0.0, -0.0, 0.0, 0.0, -0.0, -0.0, 0.0, -0.0, 0.0, -0.0, 0.0, -0.0, -0.0, 0.0, 0.0, -0.0, -0.0, 0.0, 0.0, 0.0, -0.0, -0.0, 0.0, -0.0, -0.0, 0.0, 0.0, -0.0, -0.0, 0.0, -0.0, -0.0, -0.0, 0.0], "structure": {"cell_A": [[5.227, 0.0, 0.0], [0.0, 7.524, 0.0], [0.0, 0.0, 56.0]], "symbols": "O O Y O Cr Cr O Y O O O O Y O Cr Cr O Y O O O O Y O Cr Cr O Y O O O O Y O Cr Cr O Y O O O O Y O Cr Cr O Y O O O O Y O Cr Cr O Y O O O O Y O Cr Cr O Y O O O Sr O O Sr B B O O O O B B Sr O O Sr O O Sr O O Sr B B O O O O B B Sr O O Sr O O Sr O O Sr B B O O O O B B Sr O O Sr O O Sr O O Sr B B O O O O B B Sr O O Sr O", "substrate_atoms": 70, "positions_from_the_learned_potential_A": [[3.49, 3.61, 6.88], [3.49, 0.15, 6.88], [2.73, 5.64, 7.48], [0.54, 1.88, 7.48], [5.1, 0.13, 7.85], [5.1, 3.64, 7.85], [4.91, 5.64, 7.82], [2.65, 1.88, 8.0], [1.55, 4.16, 8.83], [1.55, 7.13, 8.83], [4.23, 3.37, 9.53], [4.23, 0.38, 9.53], [0.14, 5.64, 10.13], [2.04, 1.88, 10.3], [2.59, 0.02, 10.52], [2.59, 3.74, 10.52], [3.14, 5.64, 10.65], [5.13, 1.88, 10.94], [1.02, 4.18, 11.64], [1.02, 7.11, 11.65], [3.62, 3.35, 12.21], [3.62, 0.41, 12.21], [2.52, 5.64, 12.93], [0.56, 1.88, 13.11], [0.0, 0.0, 13.31], [0.0, 3.76, 13.31], [4.67, 5.64, 13.5], [2.71, 1.88, 13.68], [1.61, 4.17, 14.4], [1.61, 7.12, 14.4], [4.22, 3.35, 14.98], [4.22, 0.41, 14.98], [0.1, 5.64, 15.69], [2.06, 1.88, 15.87], [2.61, 0.0, 16.07], [2.61, 3.76, 16.07], [3.17, 5.64, 16.27], [5.13, 1.88, 16.45], [1.01, 4.17, 17.17], [1.01, 7.12, 17.17], [3.62, 3.35, 17.74], [3.62, 0.41, 17.74], [2.52, 5.64, 18.46], [0.56, 1.88, 18.64], [0.0, 0.0, 18.83], [0.0, 3.76, 18.83], [4.67, 5.64, 19.03], [2.71, 1.88, 19.21], [1.61, 4.17, 19.93], [1.61, 7.12, 19.93], [4.2, 3.36, 20.51], [4.21, 0.4, 20.53], [0.08, 5.65, 21.19], [2.09, 1.87, 21.45], [2.62, 7.5, 21.64], [2.63, 3.79, 21.64], [3.17, 5.65, 21.91], [5.12, 1.88, 21.99], [0.96, 4.11, 22.54], [0.99, 7.14, 22.62], [3.61, 3.36, 23.35], [3.61, 0.38, 23.43], [2.59, 5.71, 24.26], [0.39, 1.9, 24.24], [0.09, 7.44, 24.24], [0.09, 3.86, 24.17], [4.72, 5.62, 24.58], [2.57, 1.93, 24.84], [1.61, 4.0, 25.3], [1.55, 7.39, 25.42], [1.65, 1.45, 49.12], [3.24, 6.98, 48.94], [1.95, 5.06, 48.58], [4.81, 5.18, 48.96], [3.43, 3.18, 48.59], [0.68, 4.81, 48.27], [0.88, 1.01, 48.11], [4.76, 1.12, 47.95], [1.66, 0.29, 47.11], [0.37, 3.99, 47.09], [2.54, 3.2, 46.28], [1.19, 3.3, 46.14], [1.38, 7.05, 45.95], [3.83, 1.18, 45.52], [2.5, 6.62, 45.31], [0.16, 6.87, 45.42], [4.06, 4.84, 45.13], [0.49, 2.81, 45.08], [3.12, 1.2, 43.11], [1.45, 6.69, 43.04], [2.77, 4.63, 42.85], [5.11, 4.9, 42.79], [1.2, 2.82, 42.67], [3.95, 4.48, 42.22], [3.84, 0.69, 42.07], [5.18, 0.8, 41.89], [3.03, 7.47, 41.14], [4.14, 3.77, 41.01], [1.99, 2.91, 40.26], [3.33, 3.02, 40.08], [3.22, 6.75, 39.93], [0.75, 0.89, 39.49], [2.06, 6.32, 39.36], [4.4, 6.61, 39.3], [0.49, 4.55, 39.11], [4.05, 2.51, 39.05], [1.43, 0.85, 37.07], [3.1, 6.34, 37.01], [1.78, 4.28, 36.82], [4.67, 4.56, 36.76], [3.36, 2.47, 36.63], [0.6, 4.13, 36.19], [0.71, 0.34, 36.04], [4.61, 0.45, 35.86], [1.52, 7.12, 35.11], [0.42, 3.42, 34.98], [2.56, 2.57, 34.23], [1.23, 2.67, 34.05], [1.34, 6.41, 33.9], [3.81, 0.54, 33.45], [2.49, 5.98, 33.33], [0.16, 6.26, 33.26], [4.07, 4.2, 33.08], [0.51, 2.17, 33.01], [2.99, 0.55, 31.14], [1.41, 6.04, 30.95], [2.78, 4.0, 30.88], [5.08, 4.25, 30.5], [1.23, 2.21, 30.63], [3.86, 3.8, 30.12], [3.79, 0.31, 30.08], [5.14, 0.26, 30.11], [3.18, 0.12, 28.81], [3.87, 3.0, 28.94], [1.69, 2.39, 28.07], [3.01, 2.5, 27.91], [2.89, 6.42, 28.09], [0.26, 0.35, 27.6], [1.67, 5.9, 28.37], [3.81, 5.99, 27.23], [0.27, 4.26, 27.37], [3.71, 2.21, 26.75]], "relaxed_positions_A": [[3.49, 3.61, 6.88], [3.49, 0.15, 6.88], [2.73, 5.64, 7.48], [0.54, 1.88, 7.48], [5.1, 0.13, 7.85], [5.1, 3.64, 7.85], [4.91, 5.64, 7.82], [2.65, 1.88, 8.0], [1.55, 4.16, 8.83], [1.55, 7.13, 8.83], [4.23, 3.37, 9.53], [4.23, 0.38, 9.53], [0.14, 5.64, 10.13], [2.04, 1.88, 10.3], [2.59, 0.02, 10.52], [2.59, 3.74, 10.52], [3.14, 5.64, 10.65], [5.13, 1.88, 10.94], [1.02, 4.18, 11.64], [1.02, 7.11, 11.65], [3.62, 3.35, 12.21], [3.62, 0.41, 12.21], [2.52, 5.64, 12.93], [0.56, 1.88, 13.11], [0.0, 0.0, 13.31], [0.0, 3.76, 13.31], [4.67, 5.64, 13.5], [2.71, 1.88, 13.68], [1.61, 4.17, 14.4], [1.61, 7.12, 14.4], [4.22, 3.35, 14.98], [4.22, 0.41, 14.98], [0.1, 5.64, 15.69], [2.06, 1.88, 15.87], [2.61, 0.0, 16.07], [2.61, 3.76, 16.07], [3.17, 5.64, 16.27], [5.13, 1.88, 16.45], [1.01, 4.17, 17.17], [1.01, 7.12, 17.17], [3.62, 3.35, 17.74], [3.62, 0.41, 17.74], [2.52, 5.64, 18.46], [0.56, 1.88, 18.64], [0.0, 0.0, 18.83], [0.0, 3.76, 18.83], [4.67, 5.64, 19.03], [2.71, 1.88, 19.21], [1.61, 4.17, 19.93], [1.61, 7.12, 19.93], [4.21, 3.36, 20.49], [4.21, 0.39, 20.5], [0.07, 5.64, 21.2], [2.07, 1.88, 21.41], [2.62, 7.52, 21.61], [2.62, 3.77, 21.61], [3.15, 5.64, 21.85], [5.11, 1.87, 21.96], [0.97, 4.11, 22.59], [0.99, 7.15, 22.63], [3.64, 3.34, 23.26], [3.62, 0.4, 23.3], [2.61, 5.7, 24.14], [0.45, 1.87, 24.2], [0.12, 7.45, 24.25], [0.1, 3.81, 24.2], [4.79, 5.62, 24.48], [2.62, 1.93, 24.77], [1.7, 3.99, 25.25], [1.67, 7.38, 25.37], [1.9, 1.5, 49.07], [3.49, 7.03, 48.88], [2.2, 5.11, 48.53], [5.06, 5.24, 48.9], [3.67, 3.23, 48.53], [0.92, 4.86, 48.22], [1.13, 1.06, 48.06], [5.01, 1.17, 47.9], [1.9, 0.34, 47.06], [0.62, 4.04, 47.04], [2.78, 3.25, 46.23], [1.44, 3.36, 46.08], [1.63, 7.1, 45.9], [4.07, 1.23, 45.47], [2.74, 6.67, 45.26], [0.41, 6.92, 45.36], [4.31, 4.89, 45.08], [0.73, 2.86, 45.02], [3.37, 1.25, 43.05], [1.7, 6.74, 42.99], [3.02, 4.68, 42.8], [5.35, 4.96, 42.74], [1.44, 2.87, 42.61], [4.2, 4.53, 42.17], [4.09, 0.74, 42.01], [5.42, 0.85, 41.84], [3.28, 7.52, 41.09], [4.38, 3.82, 40.95], [2.24, 2.96, 40.21], [3.57, 3.07, 40.03], [3.46, 6.8, 39.87], [0.99, 0.94, 39.43], [2.31, 6.38, 39.31], [4.64, 6.66, 39.24], [0.73, 4.6, 39.06], [4.29, 2.56, 38.99], [1.68, 0.9, 37.02], [3.35, 6.39, 36.96], [2.03, 4.34, 36.77], [4.92, 4.61, 36.71], [3.6, 2.52, 36.58], [0.85, 4.19, 36.14], [0.96, 0.4, 35.98], [4.85, 0.5, 35.8], [1.77, 7.17, 35.06], [0.66, 3.47, 34.92], [2.81, 2.62, 34.17], [1.47, 2.73, 34.0], [1.58, 6.46, 33.84], [4.05, 0.6, 33.4], [2.74, 6.03, 33.27], [0.4, 6.31, 33.21], [4.31, 4.25, 33.03], [0.75, 2.22, 32.96], [3.23, 0.63, 31.11], [1.66, 6.1, 30.9], [3.04, 4.05, 30.82], [5.33, 4.32, 30.39], [1.48, 2.27, 30.57], [4.11, 3.86, 30.04], [4.03, 0.4, 30.05], [5.38, 0.32, 30.09], [3.41, 0.23, 28.78], [4.11, 3.06, 28.85], [1.92, 2.46, 27.99], [3.24, 2.57, 27.81], [3.15, 6.52, 28.06], [0.51, 0.44, 27.59], [1.94, 5.99, 28.33], [4.09, 6.11, 27.22], [0.51, 4.36, 27.37], [3.92, 2.3, 26.63]], "largest_force_eV_per_A": 0.051}, "notes_on_the_results": {"warnings": ["In the slab of Sr₂B₂O₅, the elements' potentials have shifted from the bulk's by amounts that differ by 0.25 eV, and their mean places its edges."]}, "run_times": ["structure search with the learned potential PET-MAD and D3 (142 atoms): 465 s on 16 vCPUs (AMD EPYC).", "r²SCAN+rVV10 potentials and edges of a bulk crystal in our DFT code, 2 runs (20 to 36 atoms): 8 to 12 s each on 16 vCPUs (AMD EPYC).", "HSE06 band edges of a bulk crystal in our DFT code (20 atoms): 19 s on 16 vCPUs (AMD EPYC).", "HSE06 band edges of a bulk crystal in our DFT code (36 atoms): 28 s on 60 vCPUs (AMD EPYC).", "r²SCAN+rVV10 relaxation of a slab in our DFT code, 3 runs (70 to 142 atoms): 52 to 3,252 s each on 16 vCPUs (AMD EPYC, Intel Xeon).", "r²SCAN+rVV10 single point of a slab in our DFT code, 3 runs (70 to 142 atoms): 39 to 384 s each on 16 vCPUs (AMD EPYC)."]}